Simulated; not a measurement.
{"formula": "Zn3Al9S16", "space_group": "R3m", "property": "plasma frequency and Fermi velocity", "method": {"name": "r²SCAN", "program": "The DFT code and BoltzTraP2 26.3.1", "known_error": "In our tests on 28 metals, its plasma frequencies missed the measured ones by 13% in the median and were mostly too high, most of all in the magnets Fe and FeSn, at 1.7 and 2.6 times the measured."}, "notes": ["BoltzTraP2 interpolated the bands from 58 irreducible k-points. The sums over the Fermi surface are at 300 K, without spin–orbit coupling. The plasma frequency is Drude's, unscreened. All electrons are taken to have one mean free path λ, which isn't calculated. Correlations that make electrons heavier are left out."], "values": {"plasma_frequency_eV": 2.16, "rms_fermi_velocity_1e5_m_per_s": 5.4, "resistivity_times_mean_free_path_1e-16_ohm_m2": 57.9, "lowest_plasma_frequency_eV": 1.75, "highest_plasma_frequency_eV": 2.34, "resistivity_times_mean_free_path_along_best_axis_1e-16_ohm_m2": 49.5, "resistivity_times_mean_free_path_along_worst_axis_1e-16_ohm_m2": 87.4}, "structure": {"cell": {"a": 7.091, "c": 34.642}, "sites": [["Zn", "3a", 0, 0, 0], ["Zn", "3a", 0, 0, 0.125], ["Zn", "3a", 0, 0, 0.5003], ["Al", "3a", 0, 0, 0.3143], ["Al", "3a", 0, 0, 0.6242], ["Al", "3a", 0, 0, 0.8119], ["Al", "9b", 0.1642, 0.8358, 0.895], ["Al", "9b", 0.1651, 0.8349, 0.3961], ["S", "3a", 0, 0, 0.1929], ["S", "3a", 0, 0, 0.4332], ["S", "3a", 0, 0, 0.6902], ["S", "3a", 0, 0, 0.933], ["S", "9b", 0.1541, 0.8459, 0.7688], ["S", "9b", 0.1566, 0.8434, 0.2699], ["S", "9b", 0.1782, 0.8218, 0.0226], ["S", "9b", 0.1788, 0.8212, 0.5219]], "relaxed_in": "r²SCAN", "starting_structure": "a guess, made by putting other elements into another crystal's structure, and relaxing or resizing it with learned potentials"}, "ground_state": {"method": "r²SCAN", "program": "dft", "energy_above_hull_meV_per_atom": 31, "magnetic_order": "none"}, "notes_on_the_results": {"notes": ["The plasma frequency is 2.34 eV in the ab plane and 1.75 along c, with a root mean square of 2.16. On their own k-mesh, these sums have 0.11 states per eV and atom at the Fermi level.", "The resistivity times λ is 49.5 × 10⁻¹⁶ Ω m² in the ab plane and 87.4 along c, with a harmonic mean of 57.9.", "The remaining notes are on the crystal's structure and ground state.", "The ground state's Fermi level lies about 0.6 eV above a gap of about 2.7 eV, with 1 electron between them for every 28 atoms."]}, "run_times": {"this_property": ["r²SCAN single point with band energies, 3 runs (28 atoms, 108 k-points): from 16 s (bands at 28 k-points) to 87 s (bands at 320 k-points) on 16 vCPUs (AMD EPYC), summing to 2.1 min.", "BoltzTraP2, band interpolation and Boltzmann transport, 2 runs (28 atoms): 2 s (6 bands, 28 irreducible k-points) and 2 s (7 bands, 58 irreducible k-points) on 4 vCPUs (AMD EPYC).", "Together these used 34 vCPU-minutes."]}}